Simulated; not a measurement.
{"title": "N dissolved in NiSi₂, between its sites and at its vacancies", "series": ["Light impurities in NiSi₂, at Ni vacancies", "Light impurities in NiSi₂, at Si vacancies", "Light impurities in NiSi₂, between the sites", "N in silicides, at vacancies", "N in silicides, between the sites"], "method": "Plane-wave PAW DFT in VASP 6.6.1, in a neutral periodic cell of the ideal crystal, of fixed size, with no spin–orbit coupling. The supercells have no spin, though PBEsol tested the guest's main structures for a moment. The learned potentials PET-MAD-S 1.6 and PET-OMat-S 1.0 proposed structures and shaped the optimiser's steps, and give none of the values. r²SCAN relaxed them with quicker settings: a coarse 2×2×2 k-mesh, a smearing of 0.2 eV, a cutoff of 400 eV, and softer PAW datasets, some with fewer semicore shells. Those also gave the guest's force constants, by central differences with the host held still. Its final energies are single points at 500 eV, with the recommended or harder datasets, on a 4×4×4 mesh in the coarse mesh's density (Harris's energy), extrapolated from a smearing of 0.1 eV to none. For those each structure was given any symmetry that it had within 0.1 Å, and stretched to those datasets' lattice, which was relaxed at 800 eV. r²SCAN+rVV10, PBEsol and RPBE gave single points at those structures on the coarse mesh, stretched to each one's own lattice (for r²SCAN+rVV10 only to first order, by the pressure), and take r²SCAN's correction for the mesh and its force constants. Each relaxed its own gases and elements.", "search": "Each potential relaxed the guest from starts all over the crystal and within 2.8 Å of each vacancy, and shook the lowest forms. Forms with a neighbour of another element in the vacancy, and the guest at that neighbour's site, were also sought. r²SCAN screened the unlike low ones by single points, and relaxed the likeliest. A lower form can be missed, and the guest meets no other defect or guest. Twenty random cases were searched again, harder and from another seed but with the same potentials. They gave no lower interstitial, and one trap that was 0.04 eV lower. ", "definitions": "A solution energy is that of putting one guest atom in the crystal, in the lowest form found, and is positive where that costs energy. It's static unless it has the zero-point energies, of the guest and the gas alone. At a vacancy the guest may take the empty site or lie beside it, and the removed atom joins its own pure element (face-centred cubic Ni; diamond-cubic Si), so those energies are lower in a crystal that is poor in that element, and the sites are not for one equilibrium. A binding energy is that gained when an interstitial guest meets a vacancy that is already there. A solubility is the guests per host atom in equilibrium with 1 bar of each named gas, for an ideal gas and guests that don't meet. Above about −2 it only says how far the guest's activity must fall for the solution to be dilute, and any compound that the guest forms with the host would cap it. Values at a temperature count the guest's own harmonic vibrations and its equivalent places, but not the host's vibrations, expansion, melting or changes of phase, which can be worth a decade or two. A relaxation volume is the defect's swelling of the crystal at a fixed shape: the rise in the cell's pressure times its volume, over the bulk modulus for an even scaling of the perfect crystal. A free crystal's can differ much where the crystal is anisotropic or its atoms shift under pressure, and a small one even in sign. The strain energy is roughly what the even swelling would release, and hasn't been taken off.", "known_errors": "We found no sound measurement for this sort of guest and host, so these values are unchecked. In tests, a still finer mesh moved solution and binding energies by up to 0.07 eV (6%) in eight cases, harder datasets at 600 eV by up to 0.04 eV (1%) in six, and a self-consistent density moved five solution energies by up to 0.03 eV (1%). Seventeen metals' vacancies were within 3% of a second program's. The fine mesh's own correction can be 0.6 eV (20 to 60%), so the other methods, which borrow it, aren't wholly independent. The cell's size wasn't tested. Relaxation volumes come from the coarse mesh, and were up to 12% off for five interstitials, and probably about 20% for copper's vacancy, though one doubtful test gave 50%.", "host": {"name": "NiSi₂", "structure": "fluorite", "space_group": "Fm-3m (225)", "r²SCAN lattice constants, Å": [5.385, 5.385, 5.385], "r²SCAN bulk modulus, under a uniform stretch with no relaxation, GPa": 159, "supercell": "192 sites, about 15 Å or more from their images", "formation energy, eV per atom": {"r²SCAN": -0.35, "r²SCAN+rVV10": -0.36, "PBEsol": -0.45, "RPBE": -0.31}, "r²SCAN mean Bader charges, e": {"Ni": -1.01, "Si": 0.51}}, "forms": {"as an interstitial": {"solution energy, eV": {"from N₂ gas": {"static": {"r²SCAN": 1.54, "r²SCAN+rVV10": 1.45, "PBEsol": 1.41, "RPBE": 1.81}, "with zero-point energies": {"r²SCAN": 1.57, "r²SCAN+rVV10": 1.49, "PBEsol": 1.44, "RPBE": 1.85}}, "from NH₃, leaving H₂": {"static": {"r²SCAN": 2.53, "r²SCAN+rVV10": 2.45, "PBEsol": 2.63, "RPBE": 2.63}, "with zero-point energies": {"r²SCAN": 2.12, "r²SCAN+rVV10": 2.04, "PBEsol": 2.24, "RPBE": 2.24}}}, "agreement": "r²SCAN, r²SCAN+rVV10, PBEsol and RPBE put the static solution energy from N₂ gas from 1.41 to 1.81 eV, a spread of 26% of r²SCAN's value.", "log₁₀ of the solubility in this form": {"under N₂": {"100 °C": {"r²SCAN": -24.6, "r²SCAN+rVV10": -23.5, "PBEsol": -22.8, "RPBE": -28.4}, "400 °C": {"r²SCAN": -15.2, "r²SCAN+rVV10": -14.6, "PBEsol": -14.3, "RPBE": -17.3}, "800 °C": {"r²SCAN": -10.8, "r²SCAN+rVV10": -10.4, "PBEsol": -10.2, "RPBE": -12.2}}, "under NH₃ and H₂": {"100 °C": {"r²SCAN": -27.8, "r²SCAN+rVV10": -26.8, "PBEsol": -29.4, "RPBE": -29.4}, "400 °C": {"r²SCAN": -14.5, "r²SCAN+rVV10": -13.9, "PBEsol": -15.3, "RPBE": -15.4}, "800 °C": {"r²SCAN": -8.1, "r²SCAN+rVV10": -7.7, "PBEsol": -8.6, "RPBE": -8.7}}}, "r²SCAN's lowest form": {"form": "The guest lies 1.4 Å from the nearest site, which is one of Si.", "guest's nearest atoms' distances, Å": {"Si": [1.67, 1.67], "Ni": [1.85]}, "guest's Bader charge, e": -2.0, "guest's Bader volume, Å³": 12.3, "quanta of the guest's vibrations, meV": [15, 92, 118], "relaxation volume, Å³": 12.1, "strain energy of the fixed cell, eV": 0.03, "atoms around the guest (x y z from it, Å)": "Si 0.54 0.54 1.49; Si 0.54 0.54 -1.49; Ni -1.31 -1.31 0.00; Ni 1.86 1.86 0.00; Si 0.20 -2.47 -1.37; Si -2.47 0.20 -1.37; Si 0.20 -2.47 1.37; Si -2.47 0.20 1.37; Ni -1.07 1.60 2.69; Ni 1.60 -1.07 2.69; Ni 1.60 -1.07 -2.69; Ni -1.07 1.60 -2.69; Si 3.02 0.32 1.35; Si 0.32 3.02 1.35; Si 3.02 0.32 -1.35; Si 0.32 3.02 -1.35"}}, "at the Ni vacancy": {"lone vacancy's formation energy, eV": {"r²SCAN": 2.5, "r²SCAN+rVV10": 2.49, "PBEsol": 2.39, "RPBE": 2.21}, "solution energy, with the making of the vacancy, eV": {"from N₂ gas": {"static": {"r²SCAN": 2.82, "r²SCAN+rVV10": 2.71, "PBEsol": 2.61, "RPBE": 2.95}, "with zero-point energies": {"r²SCAN": 2.85, "r²SCAN+rVV10": 2.74, "PBEsol": 2.65, "RPBE": 2.99}}, "from NH₃, leaving H₂": {"static": {"r²SCAN": 3.81, "r²SCAN+rVV10": 3.7, "PBEsol": 3.84, "RPBE": 3.77}, "with zero-point energies": {"r²SCAN": 3.4, "r²SCAN+rVV10": 3.29, "PBEsol": 3.44, "RPBE": 3.38}}}, "binding energy, eV": {"static": {"r²SCAN": 1.21, "r²SCAN+rVV10": 1.24, "PBEsol": 1.18, "RPBE": 1.07}, "with zero-point energies": {"r²SCAN": 1.22, "r²SCAN+rVV10": 1.24, "PBEsol": 1.19, "RPBE": 1.08}}, "agreement": "r²SCAN, r²SCAN+rVV10, PBEsol and RPBE put the static binding energy from 1.07 to 1.24 eV, a spread of 14% of r²SCAN's value.", "log₁₀ of the vacancies per host atom that would trap half of the guests": {"100 °C": {"r²SCAN": -17.0, "r²SCAN+rVV10": -17.3, "PBEsol": -16.6, "RPBE": -15.0}, "400 °C": {"r²SCAN": -9.6, "r²SCAN+rVV10": -9.8, "PBEsol": -9.4, "RPBE": -8.5}, "800 °C": {"r²SCAN": -6.2, "r²SCAN+rVV10": -6.3, "PBEsol": -6.1, "RPBE": -5.5}}, "in r²SCAN": {"form": "The guest lies 1.33 Å from the nearest site, which is one of Ni. Site with no atom of its own within 0.7 Å: Ni (1.3 Å from the guest).", "guest's nearest atoms' distances, Å": {"Si": [1.72, 1.77, 1.77]}, "guest's Bader charge, e": -2.28, "guest's Bader volume, Å³": 13.3, "quanta of the guest's vibrations, meV": [40, 88, 89], "relaxation volume, Å³": 1.0, "strain energy of the fixed cell, eV": 0.0, "atoms around the guest (x y z from it, Å)": "Si 1.18 -1.18 0.40; Si 0.82 1.56 0.19; Si -1.56 -0.82 0.19; Si -1.88 1.88 0.04; Si 0.92 -0.92 -2.61; Ni 2.44 0.34 1.58; Ni -0.34 -2.44 1.58; Si 0.90 1.62 -2.55; Si -1.62 -0.90 -2.55; Si 1.01 -1.01 2.90; Si -1.67 1.67 -2.40; Ni -0.43 3.05 1.43; Ni -3.05 0.43 1.43; Si -1.71 -0.97 2.78; Si 0.97 1.71 2.78; Ni 2.28 -2.28 -1.24"}}, "at the Si vacancy": {"lone vacancy's formation energy, eV": {"r²SCAN+rVV10": 0.32, "PBEsol": 0.8, "RPBE": 0.68}, "solution energy, with the making of the vacancy, eV": {"from N₂ gas": {"static": {"r²SCAN": 1.57, "r²SCAN+rVV10": 1.56, "PBEsol": 1.96, "RPBE": 2.25}, "with zero-point energies": {"r²SCAN": 1.61, "r²SCAN+rVV10": 1.6, "PBEsol": 1.99, "RPBE": 2.29}}, "from NH₃, leaving H₂": {"static": {"r²SCAN": 2.56, "r²SCAN+rVV10": 2.56, "PBEsol": 3.19, "RPBE": 3.07}, "with zero-point energies": {"r²SCAN": 2.16, "r²SCAN+rVV10": 2.16, "PBEsol": 2.79, "RPBE": 2.68}}}, "binding energy, eV": {"static": {"r²SCAN": 0.21, "r²SCAN+rVV10": 0.21}, "with zero-point energies": {"r²SCAN": 0.21, "r²SCAN+rVV10": 0.21}}, "log₁₀ of the vacancies per host atom that would trap half of the guests": {"100 °C": {"r²SCAN": -3.4, "r²SCAN+rVV10": -3.3, "PBEsol": -3.9, "RPBE": -3.8}, "400 °C": {"r²SCAN": -2.0, "r²SCAN+rVV10": -2.0, "PBEsol": -2.3, "RPBE": -2.3}, "800 °C": {"r²SCAN": -1.4, "r²SCAN+rVV10": -1.4, "PBEsol": -1.6, "RPBE": -1.6}}, "in r²SCAN": {"form": "The guest lies 1.45 Å from the nearest site, which is one of Ni. Site with no atom of its own within 0.7 Å: Si (2.3 Å from the guest).", "guest's nearest atoms' distances, Å": {"Si": [1.74, 1.75, 1.87], "Ni": [1.91]}, "guest's Bader charge, e": -2.18, "guest's Bader volume, Å³": 12.8, "quanta of the guest's vibrations, meV": [53, 81, 90], "relaxation volume, Å³": 1.2, "strain energy of the fixed cell, eV": 0.0, "atoms around the guest (x y z from it, Å)": "Si -0.21 -0.88 -1.49; Si -0.22 -1.08 1.37; Si -0.02 1.61 0.94; Ni 1.82 0.57 -0.01; Ni -1.48 -2.40 -0.08; Ni -1.33 0.45 2.64; Si -2.72 -0.93 1.29; Si -2.72 -0.93 -1.45; Si 2.82 -0.91 1.31; Ni -1.44 0.38 -2.88; Si 2.81 -0.86 -1.42; Si -2.56 1.78 -1.43; Si -2.65 1.78 1.26; Ni -1.35 3.16 -0.04"}}}, "run_times": ["a perfect crystal, relaxed in r²SCAN in VASP, 4 runs (1 to 3 atoms): 63 to 167 s each on 32 vCPUs (AMD EPYC, Intel Xeon).", "a perfect crystal, relaxed in PBEsol in VASP, 3 runs (1 to 3 atoms): 35 to 43 s each on 32 vCPUs (AMD EPYC, Intel Xeon).", "a perfect crystal, relaxed in RPBE in VASP, 3 runs (1 to 3 atoms): 33 to 74 s each on 32 vCPUs (AMD EPYC, Intel Xeon).", "a perfect crystal, relaxed in r²SCAN+rVV10 in VASP, 3 runs (1 to 3 atoms): 77 to 194 s each on 32 vCPUs (AMD EPYC, Intel Xeon).", "a reference gas, relaxed in r²SCAN in VASP, with its vibrations, 3 runs (2 to 4 atoms): 197 to 542 s each on 16 vCPUs (AMD EPYC).", "a reference gas, relaxed in PBEsol in VASP, with its vibrations, 3 runs (2 to 4 atoms): 131 to 211 s each on 16 vCPUs (AMD EPYC).", "a reference gas, relaxed in RPBE in VASP, with its vibrations, 3 runs (2 to 4 atoms): 90 to 210 s each on 16 vCPUs (AMD EPYC).", "a reference gas, relaxed in r²SCAN+rVV10 in VASP, with its vibrations, 3 runs (2 to 4 atoms): 550 to 1,448 s each on 16 vCPUs (AMD EPYC).", "single points in r²SCAN and r²SCAN+rVV10 in VASP, with Bader charges by critic2, and r²SCAN's levels on the fine mesh, 8 runs (191 to 193 atoms): 6,162 to 16,008 s each on 32 vCPUs (AMD EPYC).", "a PBEsol single point in VASP, on the coarse mesh, 8 runs (191 to 193 atoms): 1,522 to 2,893 s each on 16 vCPUs (AMD EPYC, Intel Xeon).", "a RPBE single point in VASP, on the coarse mesh, 8 runs (191 to 193 atoms): 2,487 to 4,806 s each on 16 vCPUs (AMD EPYC, Intel Xeon).", "a search with a learned potential, with no result as it ran out of memory, 5 runs: 47 to 66 s each on 8 vCPUs (AMD EPYC, Intel Xeon).", "a search for forms and paths with the learned potential PET-MAD-S 1.6, which only proposes structures (193 atoms): 5,094 s on 32 vCPUs (AMD EPYC).", "a search for forms and paths with the learned potential PET-OMat-S 1.0, which only proposes structures (193 atoms): 1,367 s on 8 vCPUs (AMD EPYC).", "the choice of the next runs, with any further paths from the learned potential PET-MAD-S 1.6, 3 runs: 2 s each on 4 vCPUs (AMD EPYC, Intel Xeon).", "a r²SCAN single point in VASP, to screen a proposed structure, 21 runs (191 to 193 atoms): 1,871 to 5,957 s each on 16 vCPUs (AMD EPYC, Intel Xeon).", "a r²SCAN relaxation in VASP, with the guest's force constants, 5 runs (192 to 193 atoms): 5,743 to 8,460 s each on 32 vCPUs (AMD EPYC, Intel Xeon).", "a r²SCAN search for a saddle in VASP, with the guest's force constants and a descent to its ends, 2 runs (193 atoms): 15,806 to 17,205 s each on 32 vCPUs (AMD EPYC).", "PBEsol single points in VASP, with and without spin, 4 runs (192 to 193 atoms): 4,395 to 6,141 s each on 16 vCPUs (AMD EPYC).", "a search with a learned potential, with no result as it ran out of memory, 2 runs: 79 to 99 s each on 4 vCPUs (AMD EPYC).", "a search for single sites' forms with the learned potential PET-MAD-S 1.6, which only proposes structures, 2 runs (191 atoms): 343 to 388 s each on 16 vCPUs (Intel Xeon).", "a search for single sites' forms with the learned potential PET-OMat-S 1.0, which only proposes structures, 2 runs (191 atoms): 324 to 372 s each on 4 vCPUs (AMD EPYC).", "a r²SCAN relaxation in VASP, 2 runs (191 atoms): 2,583 to 3,665 s each on 32 vCPUs (AMD EPYC, Intel Xeon).", "a search for the guest's forms at a vacancy with the learned potential PET-MAD-S 1.6, which only proposes structures, 4 runs (192 atoms): 289 to 376 s each on 32 vCPUs (AMD EPYC, Intel Xeon).", "a search for the guest's forms at a vacancy with the learned potential PET-OMat-S 1.0, which only proposes structures, 2 runs (192 atoms): 260 to 291 s each on 8 vCPUs (Intel Xeon)."]}